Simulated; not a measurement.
{"formula": "Gd11Y5O24", "space_group": "C2", "property": "magnetic ground state among collinear orders", "method": {"name": "r²SCAN", "program": "dft", "known_error": "On compounds whose moments are Gd's in our tests, it told rightly whether a magnet has a net moment or is an antiferromagnet in 74 of 88, and gave a net moment to 14 of the 68 antiferromagnets. Its competing phases and elements may have used one too. Put on one zero, their energies agreed within 0.13 meV per atom in nine of ten, but about one magnetic run in fifty ended in another state."}, "notes": ["The moments are spins alone, and a site's is that within a sphere whose radius is about 0.4 of its atom's shortest bond.", "A label such as Gd1 counts that element's sites, in the structure's order.", "The gap in r²SCAN is typically 20 to 30% too narrow, by our tests."], "caution": "Some of these results are doubtful; see the notes after them.", "structure": {"cell": {"a": 15.182, "b": 10.738, "c": 10.741, "beta": 134.95}, "sites": [["Gd", "2a", 0, -0.0003, 0], ["Gd", "2a", 0, 0.5, 0], ["Gd", "2b", 0, 0.4355, 0.5], ["Gd", "4c", 0.2173, 0.9673, 0.4679], ["Gd", "4c", 0.2181, 0.4677, 0.9682], ["Gd", "4c", 0.2495, 0.217, 0.7171], ["Gd", "4c", 0.2498, 0.7182, 0.7816], ["Y", "2b", 0, 0.9346, 0.5], ["Y", "4c", 0.0005, 0.217, 0.7499], ["Y", "4c", -0.0002, 0.7181, 0.2502], ["O", "4c", 0.0962, 0.0871, 0.4871], ["O", "4c", 0.0976, 0.3463, 0.9868], ["O", "4c", 0.0978, 0.5892, 0.7084], ["O", "4c", 0.0978, 0.8463, 0.2086], ["O", "4c", 0.1279, 0.8588, 0.7786], ["O", "4c", 0.1288, 0.0783, 0.9769], ["O", "4c", 0.1287, 0.3563, 0.4761], ["O", "4c", 0.1288, 0.5782, 0.2814], ["O", "4c", 0.1375, 0.816, 0.5175], ["O", "4c", 0.1394, 0.6204, 0.0179], ["O", "4c", 0.1396, 0.1202, 0.2616], ["O", "4c", 0.1396, 0.3155, 0.7608]], "relaxed_in": "r²SCAN", "starting_structure": "a guess, made by putting other elements into another crystal's structure, and relaxing or resizing it with learned potentials"}, "values": {"magnetic_order": "ferrimagnetic", "kind_of_order_is_decided_in_this_method": true, "net_moment_μB_per_formula_unit": 7.0, "magnetisation_T": 0.13, "site_moments_μB": {"Gd1": -6.85, "Gd2": 6.85, "Gd3": 6.85, "Gd4": 6.85, "Gd5": -6.85, "Gd6": -6.85, "Gd7": 6.85}, "list_of_orders": [{"order": "the ground state's order (spins opposed in all of the Gd4–Gd6 pairs at 3.58 Å, all of the Gd2–Gd5 pairs at 3.58 Å, all of the Gd2–Gd6 pairs at 3.58 Å, all of the Gd5–Gd7 pairs at 3.58 Å and all of the Gd1–Gd4 pairs at 3.58 Å)", "energy_meV_per_magnetic_atom": -4.1}, {"order": "spins opposed in all of the Gd4–Gd6 pairs at 3.58 Å, all of the Gd2–Gd5 pairs at 3.58 Å, all of the Gd2–Gd6 pairs at 3.58 Å, half of the Gd5–Gd7 pairs at 3.58 Å and all of the Gd1–Gd4 pairs at 3.58 Å", "energy_meV_per_magnetic_atom": -3.7}, {"order": "spins opposed in half of the Gd4–Gd6 pairs at 3.58 Å, all of the Gd2–Gd5 pairs at 3.58 Å, all of the Gd2–Gd6 pairs at 3.58 Å, all of the Gd5–Gd7 pairs at 3.58 Å and half of the Gd1–Gd4 pairs at 3.58 Å", "energy_meV_per_magnetic_atom": -3.7}, {"order": "parallel spins", "energy_meV_per_magnetic_atom": 0}]}, "ground_state": {"method": "r²SCAN", "program": "dft", "energy_above_hull_meV_per_atom": 0}, "notes_on_the_results": {"notes": ["By their coarse meshes of k-points, the list's energies can be several meV off.", "Spins are opposed in all of the Gd2–Gd5 pairs at 3.58 Å and in all of the Gd4–Gd6 pairs at 3.58 Å.", "This is the lowest state found from 72 collinear starts. The list's distances and energies, per Gd, are from rougher runs with fewer k-points, on the structure relaxed from parallel spins. With the full k-points, and relaxed only where that promised a gain, this state lies 4.1 meV per Gd below parallel spins. Relaxing this order promised next to no gain, so its structure is the one to which the parallel start relaxed. The list leaves out further states, from −3.6 up."]}}